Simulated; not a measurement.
{"formula": "MgCdP2O7", "space_group": "C2", "property": "effective masses", "method": {"name": "r²SCAN without spin–orbit coupling or phonons, as the bare bands' conductivity masses, averaged over each edge's carriers at 300 K", "program": "The DFT code and BoltzTraP2 26.3.1", "known_error": "In our tests against HSE06 with spin–orbit coupling, r²SCAN's mean masses were 8% off for the electrons of 12 semiconductors and 13% off for the holes of nine, which were mostly too light."}, "notes": ["A carrier's mass is the harmonic mean over directions.", "The distance to the next band is the least at one k-point, among the states within 0.1 eV of the edge.", "Coordinates of k are in the reciprocal axes of the conventional cell.", "The remaining notes are on the crystal's structure and ground state.", "The gap in r²SCAN is typically 20 to 30% too narrow, by our tests."], "values": {"electron_mass_mₑ": 0.52, "electron_masses_by_direction_mₑ": {"at 14° from [101]": 0.48, "along b": 0.51, "at 7° from [10−1]": 0.57}, "electron_density_of_states_mass_mₑ": 0.51, "effective_density_of_conduction_states_at_300_K_per_cm3": 9.1e+18, "conduction_bottom_at": "Γ", "distance_to_the_next_conduction_band_eV": 4.12, "hole_mass_mₑ": 2.2, "hole_masses_by_direction_mₑ": {"at 23° from [101]": 1.1, "along b": 3.2, "along [10−1]": 5.8}, "hole_density_of_states_mass_mₑ": 2.6, "effective_density_of_valence_states_at_300_K_per_cm3": 1e+20, "valence_top_at": "zone-boundary point k = (0, 0, 0.5)", "distance_to_the_next_valence_band_eV": 0.24}, "structure": {"cell": {"a": 6.637, "b": 8.513, "c": 4.538, "beta": 101.86}, "sites": [["Mg", "2a", 0, 0, 0], ["Cd", "2a", 0, 0.615, 0], ["P", "4c", 0.2127, 0.3222, 0.4118], ["O", "2b", 0, 0.3747, 0.5], ["O", "4c", 0.1327, 0.8173, 0.2908], ["O", "4c", 0.1886, 0.1672, 0.2457], ["O", "4c", 0.2464, 0.9594, 0.7858]], "relaxed_in": "r²SCAN", "starting_structure": "a guess, made by putting other elements into another crystal's structure, and relaxing or resizing it with learned potentials"}, "ground_state": {"method": "r²SCAN", "program": "dft", "energy_above_hull_meV_per_atom": 0, "magnetic_order": "none"}, "run_times": {"this_property": ["r²SCAN single point with band energies (11 atoms, 80 k-points, bands at 125 k-points): 26 s on 4 vCPUs (Intel Xeon).", "r²SCAN single point with band energies, 4 runs (11 atoms, 80 k-points): from 10 s (bands at 320 k-points) to 31 s (bands at 242 k-points) on 16 vCPUs, summing to 73 s.", "BoltzTraP2, band interpolation and Boltzmann transport (11 atoms, 4 bands, 619 irreducible k-points): 10 s on 4 vCPUs (AMD EPYC).", "Together these used 22 vCPU-minutes."]}}